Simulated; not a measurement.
{"property": "how strain changes a point defect's energies", "host": "In0.5Ga0.5As ordered in (001) planes", "formula": "InGaAs2", "defect": "Si on a site of In paired with a vacancy of In", "symbol": "Si_In–v_In", "method": "Plane-wave PAW DFT, in a supercell of 256 sites with one k-point away from Γ, Gaussian smearing of 0.01 eV and no symmetry, at 0 K and without vibrations, dispersion or spin–orbit coupling. Each charge starts from its own lowest site, structure and spin, which a search of many sites, rebonded shapes and random moves had found in r²SCAN and HSE06, without strain and with an older build. Other low shapes or spins were tried again here, and any that came lower was taken. HSE06 relaxed the atoms to 0.005 eV/Å without strain, and to 0.01 at each strain of the series. DD-r²SCAN and r²SCAN each moved the atoms again, without strain. Each method has its own lattice and elastic constants, and its cutoff's middle is 390 eV in HSE06, 450 eV in DD-r²SCAN and 450 eV in r²SCAN. DD-r²SCAN is a dielectric-dependent global hybrid on r²SCAN, whose 8.0% of exact exchange is the inverse of r²SCAN's optical permittivity. Each relaxed cell was searched for lower electronic states, with an open shell's net spin held. A strained one starts from the unstrained structure and magnetic order, so another form may come lower under strain. Dipoles come from the stress less the perfect supercell's, averaged over the defect's own symmetry. Charged formation energies have Kumagai and Oba's correction, with r²SCAN's static permittivity and its slope in the strain. Their dipoles take the band edge's own slope, in place of the program's estimated offset.", "known_error": "Against measurements, and as a share of their mean size, HSE06 missed the volumes of 12 dopants in Si, Ge, GaAs and diamond by 20% on average, the pressure shifts of 16 levels in Si, Ge, GaAs and InP by 19%, and the traceless dipoles of 6 defects in Si and diamond by 26%, with every clear sign right. Most of those levels' shifts are largely the band's own. No other host was checked, and so no oxide or nitride.", "definitions": "Strain and stress are positive in tension. The conventional cell's a lies along x and its b in the plane of x and y, and tensors are listed as xx, yy, zz, yz, xz and xy. The elastic dipole is minus the formation energy's slope in the strain, with the atoms' chemical potentials fixed. The relaxation volume is that energy's slope in the pressure, where 1 Å³ is 6.24 meV/GPa. It's the crystal's change of volume at a fixed number of sites. An atom's listed neighbours are only its nearest, and may leave out bonds that are over about a tenth longer. So these volumes and the series leave out the new site that a vacancy's atom may take elsewhere, which its formation volume and enthalpy would include. This ordered cell's [1 0 0] is zinc blende's [1 1 0]. A charged defect's values depend on where its electrons go, and have the Fermi level tied to the valence band's top unless they name the conduction band. Where a strain splits either edge, dipoles and slopes take its mean, while the series takes the highest valence state and the lowest conduction one. Under biaxial strain the crystal is a film on the named plane with a free face, and under uniaxial stress a bar along the named direction with free sides, both by linear elasticity. Slopes are for the printed orientation under each equivalent plane or direction. The series takes at each sign the one that lowers the energy most, as if the defect could turn. Each charge is oriented and turned by itself, so the difference of two charges' printed slopes needn't be a level's. The values hold only for the printed form and its copies under the host's symmetry. Any form on an unlike site or along an unlike bond wasn't strained, though it can lie close in energy and have slopes of the other sign.", "notes": ["At the charge 0: Another spin lay close in the search, so the spin is uncertain."], "host_crystal": {"space_group": "P-4m2", "a_b_c_Å": {"HSE06": [4.16, 4.16, 5.926], "DD-r²SCAN": [4.144, 4.144, 5.91], "r²SCAN": [4.153, 4.153, 5.922]}, "volume_per_atom_Å3": {"HSE06": 25.64, "DD-r²SCAN": 25.38, "r²SCAN": 25.54}, "bulk_modulus_GPa": {"HSE06": 64, "DD-r²SCAN": 66, "r²SCAN": 64}, "elastic_constants_in_HSE06_GPa": {"C11": 119, "C12": 24, "C13": 47, "C33": 100, "C44": 47, "C66": 25}, "band_gap_eV": {"HSE06": 0.61, "DD-r²SCAN": 0.67, "r²SCAN": 0.3}, "gap_under_pressure_meV_per_GPa": {"HSE06": 103.9, "DD-r²SCAN": 99.5, "r²SCAN": 96.0}, "dipole_to_add_per_unit_charge_for_the_conduction_band_in_HSE06_eV": [5.9, 5.9, 8.3, 0.0, 0.0, 0.0]}, "states": [{"charge": 0, "net_spin_μB": 2, "structure_in_HSE06": {"point_group_within_0.04_Å": "m", "in_words": "One Si has 4 As at 2.39 to 2.42 Å, and lies on a site of In, which in the perfect crystal has 4 neighbours at a mean 2.62 Å. A site of In, which in the perfect crystal has 4 neighbours at a mean 2.62 Å, is empty, with 3 As at 2.26 to 2.40 Å and 1 As at 2.63 Å from its middle. The host's other largest moves are As by 0.39 Å, As by 0.39 Å and As by 0.32 Å. The largest moments, in μB, are 0.60 on As, 0.28 on As and 0.28 on As.", "nearest_atoms_Å": ["Si 0.00 2.05 0.04", "As 1.71 -2.10 -1.51", "As -1.71 -2.10 -1.51", "As 0.00 -0.02 1.24", "As 0.00 4.03 1.43", "As 1.89 2.09 -1.48", "As -1.89 2.09 -1.48", "As 0.00 -4.13 1.57"]}, "Bader_charges_and_volumes_in_HSE06": "Si +1.05 e and 15.9 Å³; the perfect host's As -0.83 e and 31.3 Å³; the perfect host's Ga +0.83 e and 17.1 Å³; the perfect host's In +0.84 e and 22.9 Å³", "elastic_dipole_eV": {"HSE06": [-18.6, -11.2, -13.0, 1.8, 0.0, 0.0], "DD-r²SCAN": [-18.9, -11.9, -13.4, 2.0, 0.0, 0.0], "r²SCAN": [-18.7, -12.2, -13.8, 2.2, 0.0, 0.0]}, "relaxation_volume_Å3": {"HSE06": -35.8, "DD-r²SCAN": -35.8, "r²SCAN": -37.5}, "slopes_of_the_formation_energy": {"meV_per_%_of_biaxial_strain": {"(0 0 1)": {"HSE06": 176, "DD-r²SCAN": 179, "r²SCAN": 176}}, "meV_per_%_of_strain_under_uniaxial_stress": {"[1 0 0]": {"HSE06": 124, "DD-r²SCAN": 123, "r²SCAN": 119}, "[0 1 0]": {"HSE06": 48, "DD-r²SCAN": 52, "r²SCAN": 54}}}}, {"charge": -1, "net_spin_μB": 1, "structure_in_HSE06": {"point_group_within_0.04_Å": "m", "in_words": "One Si has 4 As at 2.39 to 2.43 Å, and lies on a site of In, which in the perfect crystal has 4 neighbours at a mean 2.62 Å. A site of In, which in the perfect crystal has 4 neighbours at a mean 2.62 Å, is empty, with 4 As at 2.24 to 2.38 Å from its middle. The host's other largest moves are As by 0.40 Å, As by 0.39 Å, As by 0.39 Å and As by 0.34 Å. The largest moments, in μB, are 0.27 on As and 0.26 on As.", "nearest_atoms_Å": ["Si 0.00 2.05 0.04", "As 0.00 -3.78 1.38", "As 1.70 -2.09 -1.52", "As -1.70 -2.09 -1.52", "As 0.00 -0.03 1.22", "As 0.00 4.04 1.43", "As 1.89 2.08 -1.48", "As -1.89 2.09 -1.48"]}, "Bader_charges_and_volumes_in_HSE06": "Si +1.04 e and 16.0 Å³", "elastic_dipole_eV": {"HSE06": [-23.3, -13.6, -13.3, 0.1, 0.0, 0.0], "DD-r²SCAN": [-23.4, -13.8, -13.5, 0.2, 0.0, 0.0], "r²SCAN": [-22.8, -13.7, -13.5, 0.2, 0.0, 0.0]}, "relaxation_volume_Å3": {"HSE06": -42.1, "DD-r²SCAN": -41.2, "r²SCAN": -41.9}, "relaxation_volume_with_the_Fermi_level_at_the_conduction_band_Å3": {"HSE06": -58.8, "DD-r²SCAN": -57.1, "r²SCAN": -57.3}, "slopes_of_the_formation_energy": {"meV_per_%_of_biaxial_strain": {"(0 0 1)": {"HSE06": 243, "DD-r²SCAN": 242, "r²SCAN": 235}}, "meV_per_%_of_strain_under_uniaxial_stress": {"[1 0 0]": {"HSE06": 168, "DD-r²SCAN": 167, "r²SCAN": 162}, "[0 1 0]": {"HSE06": 69, "DD-r²SCAN": 70, "r²SCAN": 69}}}}, {"charge": -2, "net_spin_μB": 0, "structure_in_HSE06": {"point_group_within_0.04_Å": "m", "in_words": "One Si has 4 As at 2.39 to 2.43 Å, and lies on a site of In, which in the perfect crystal has 4 neighbours at a mean 2.62 Å. A site of In, which in the perfect crystal has 4 neighbours at a mean 2.62 Å, is empty, with 4 As at 2.21 to 2.37 Å from its middle. The host's other largest moves are As by 0.42 Å, As by 0.42 Å, As by 0.41 Å and As by 0.36 Å.", "nearest_atoms_Å": ["Si 2.05 0.00 -0.03", "As -2.09 1.73 1.41", "As -2.09 -1.73 1.41", "As -3.77 0.00 -1.37", "As -0.03 0.00 -1.21", "As 2.07 1.90 1.48", "As 4.04 0.00 -1.43", "As 2.07 -1.90 1.48"]}, "Bader_charges_and_volumes_in_HSE06": "Si +1.03 e and 16.0 Å³", "elastic_dipole_eV": {"HSE06": [-17.0, -18.7, -13.3, 0.0, -0.2, 0.0], "DD-r²SCAN": [-17.2, -18.7, -13.4, 0.0, -0.2, 0.0], "r²SCAN": [-17.0, -18.5, -13.3, 0.0, -0.2, 0.0]}, "relaxation_volume_Å3": {"HSE06": -41.0, "DD-r²SCAN": -40.0, "r²SCAN": -41.1}, "relaxation_volume_with_the_Fermi_level_at_the_conduction_band_Å3": {"HSE06": -74.3, "DD-r²SCAN": -71.9, "r²SCAN": -71.9}, "slopes_of_the_formation_energy": {"meV_per_%_of_biaxial_strain": {"(0 0 1)": {"HSE06": 231, "DD-r²SCAN": 231, "r²SCAN": 227}}, "meV_per_%_of_strain_under_uniaxial_stress": {"[1 0 0]": {"HSE06": 104, "DD-r²SCAN": 106, "r²SCAN": 104}, "[0 1 0]": {"HSE06": 122, "DD-r²SCAN": 121, "r²SCAN": 119}}}}], "levels": [{"transition": "(0/-1)", "above_the_valence_band_eV": {"HSE06": 0.19, "DD-r²SCAN": 0.18, "r²SCAN": 0.01}, "growth_of_its_distance_from_the_valence_band_meV_per_GPa": {"HSE06": -39, "DD-r²SCAN": -34, "r²SCAN": -28}, "growth_of_its_distance_from_the_conduction_band_meV_per_GPa": {"HSE06": 143, "DD-r²SCAN": 133, "r²SCAN": 124}}, {"transition": "(-1/-2)", "notes": ["In r²SCAN it lies outside the gap."], "above_the_valence_band_eV": {"HSE06": 0.47, "DD-r²SCAN": 0.48, "r²SCAN": 0.33}, "growth_of_its_distance_from_the_valence_band_meV_per_GPa": {"HSE06": 7, "DD-r²SCAN": 7, "r²SCAN": 5}, "growth_of_its_distance_from_the_conduction_band_meV_per_GPa": {"HSE06": 97, "DD-r²SCAN": 92, "r²SCAN": 91}}], "agreement_of_the_methods": "Each of the defect's volumes and slopes has 3 methods. Of the 18 that aren't close to zero, they agree on every sign, and their range is a median 3% of the largest size. They agree on the order of the charges' volumes.", "series_in_HSE06": {"hydrostatic_pressure": {"volume_change_%": [-1.5, 0.0, 1.5], "pressure_GPa": [1.0, 0.0, -0.92], "band_gap_eV": [0.708, 0.608, 0.509], "charge_0": {"change_in_formation_energy_meV": [-228, 0, 202], "mean_distance_from_Si_to_its_4_nearest_As_Å": [2.406, 2.416, 2.427], "mean_distance_from_an_empty_site_of_In_to_its_neighbours_Å": [2.335, 2.385, 2.432]}, "charge_-1": {"change_in_formation_energy_meV": [-267, 0, 240], "mean_distance_from_Si_to_its_4_nearest_As_Å": [2.407, 2.417, 2.428], "mean_distance_from_an_empty_site_of_In_to_its_neighbours_Å": [2.244, 2.284, 2.324]}, "charge_-2": {"change_in_formation_energy_meV": [-260, 0, 236], "mean_distance_from_Si_to_its_4_nearest_As_Å": [2.408, 2.418, 2.428], "mean_distance_from_an_empty_site_of_In_to_its_neighbours_Å": [2.218, 2.253, 2.288]}, "(0/-1)_above_the_valence_band_eV": [0.15, 0.188, 0.226], "(-1/-2)_above_the_valence_band_eV": [0.473, 0.467, 0.462]}, "biaxial_strain_on_(0 0 1)": {"strain_%": [-2.0, -1.0, 0.0, 1.0, 2.0], "stress_GPa": [-2.12, -1.02, 0.0, 0.96, 1.85], "volume_change_per_unit_strain": 1.05, "band_gap_eV": [0.675, 0.645, 0.608, 0.566, 0.484], "rise_of_the_valence_top_beyond_its_mean_slope_meV": [7, 2, 0, 1, 41], "what_spin–orbit_coupling_would_add_to_that_rise_meV": [1, 0, 0, 0, -10], "charge_0": {"change_in_formation_energy_meV": [-418, -192, 0, 161, 294], "mean_distance_from_Si_to_its_4_nearest_As_Å": [2.411, 2.413, 2.416, 2.42, 2.424], "mean_distance_from_an_empty_site_of_In_to_its_neighbours_Å": [2.325, 2.355, 2.385, 2.413, 2.443]}, "charge_-1": {"change_in_formation_energy_meV": [-545, -258, 0, 229, 394], "mean_distance_from_Si_to_its_4_nearest_As_Å": [2.409, 2.413, 2.417, 2.421, 2.426], "mean_distance_from_an_empty_site_of_In_to_its_neighbours_Å": [2.234, 2.258, 2.284, 2.313, 2.343]}, "charge_-2": {"change_in_formation_energy_meV": [-514, -244, 0, 221, 347], "mean_distance_from_Si_to_its_4_nearest_As_Å": [2.41, 2.414, 2.418, 2.422, 2.427], "mean_distance_from_an_empty_site_of_In_to_its_neighbours_Å": [2.213, 2.232, 2.253, 2.275, 2.299]}, "(0/-1)_above_the_valence_band_eV": [0.061, 0.122, 0.188, 0.256, 0.287], "(-1/-2)_above_the_valence_band_eV": [0.498, 0.48, 0.467, 0.458, 0.42]}, "uniaxial_stress_along_[1 0 0]_unless_another_is_named": {"strain_%": [-1.0, 0.0, 1.0], "stress_GPa": [-0.99, 0.0, 0.95], "volume_change_per_unit_strain": 0.52, "band_gap_eV": [0.587, 0.608, 0.552], "rise_of_the_valence_top_beyond_its_mean_slope_meV": [39, 0, 36], "what_spin–orbit_coupling_would_add_to_that_rise_meV": [-29, 0, -25], "charge_0": {"direction": ["[1 0 0]", null, "[0 1 0]"], "change_in_formation_energy_meV": [-131, 0, 42], "mean_distance_from_Si_to_its_4_nearest_As_Å": [2.413, 2.416, 2.417], "mean_distance_from_an_empty_site_of_In_to_its_neighbours_Å": [2.372, 2.385, 2.399]}, "charge_-1": {"direction": ["[1 0 0]", null, "[0 1 0]"], "change_in_formation_energy_meV": [-214, 0, 29], "mean_distance_from_Si_to_its_4_nearest_As_Å": [2.414, 2.417, 2.418], "mean_distance_from_an_empty_site_of_In_to_its_neighbours_Å": [2.271, 2.284, 2.297]}, "charge_-2": {"direction": ["[0 1 0]", null, "[1 0 0]"], "change_in_formation_energy_meV": [-204, 0, 28], "mean_distance_from_Si_to_its_4_nearest_As_Å": [2.415, 2.418, 2.419], "mean_distance_from_an_empty_site_of_In_to_its_neighbours_Å": [2.245, 2.253, 2.266]}, "(0/-1)_above_the_valence_band_eV": [0.104, 0.188, 0.176], "(-1/-2)_above_the_valence_band_eV": [0.477, 0.467, 0.466]}}, "run_times": ["r²SCAN relaxation and search for lower states of the perfect supercell, in the DFT code (256 atoms): 312 s on 32 vCPUs (AMD EPYC).", "r²SCAN relaxation, in the DFT code, 5 runs (255 atoms): 293 to 1,327 s each on 32 vCPUs (AMD EPYC, AMD EPYC 9755).", "r²SCAN relaxation, in the DFT code (255 atoms): 630 s on 16 vCPUs (AMD EPYC 9755).", "HSE06 relaxation and search for lower states of the perfect supercell, in the DFT code (256 atoms): 104 s on one H200.", "HSE06 relaxation, in the DFT code, 2 runs (255 atoms): 39 to 53 s each on one H100.", "HSE06 relaxation and search for lower states, in the DFT code, 3 runs (255 atoms): 115 to 137 s each on one H100.", "HSE06 relaxations and searches for lower states under strain of the perfect supercell, in the DFT code, 4 runs (256 atoms): 194 to 353 s each on one H200.", "HSE06 relaxations and searches for lower states under strain, in the DFT code, 3 runs (255 atoms): 841 to 855 s each on one H100.", "DD-r²SCAN relaxation and search for lower states of the perfect supercell, in the DFT code (256 atoms): 133 s on one H200.", "DD-r²SCAN relaxation and search for lower states, in the DFT code, 3 runs (255 atoms): 156 to 174 s each on one H100.", "r²SCAN relaxation and search for lower states, in the DFT code, 3 runs (255 atoms): 697 to 1,653 s each on 32 vCPUs (AMD EPYC 9755)."]}